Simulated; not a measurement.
{"formula": "MgNiAl", "space_group": "Pnma", "property": "Bader charges", "method": {"name": "r²SCAN, with Bader's analysis of the density", "program": "our DFT code", "known_error": "In our tests on over 100 crystals, our DFT code's and VASP's mean charges of an element differed by 0.01 e in the median, and by about 0.3 e at most, in perchlorates, where our DFT code's match a calculation with all the electrons."}, "notes": ["A Bader charge is not an oxidation state: in a salt it's usually smaller, and in an alloy it also counts how the atoms share the space.", "Our own script averages the atoms' charges, and gives any maximum of the density on a bond between two like atoms of a non-metal or metalloid to those atoms.", "Electrons between the atoms, as in an electride, count as an atom's unless the density has a maximum there."], "structure": {"cell": {"a": 6.136, "b": 3.887, "c": 7.558}, "sites": [["Mg", "4c", 0.0304, 0.25, 0.1729], ["Ni", "4c", 0.2709, 0.25, 0.8623], ["Al", "4c", 0.1473, 0.25, 0.5519]], "relaxed_in": "r²SCAN", "starting_structure": "a guess, made by putting other elements into a known structure and scaling its cell"}, "values": {"mean_charges_e": {"Mg": 1.57, "Ni": -2.78, "Al": 1.21}, "mean_basin_volumes_Å3": {"Mg": 6.0, "Ni": 28.3, "Al": 10.8}}, "ground_state": {"method": "r²SCAN", "program": "our DFT code", "energy_above_hull_meV_per_atom": 135, "magnetic_order": "none"}, "run_times": {"this_property": ["Our DFT code, r²SCAN single point with Bader charges (12 atoms, 480 k-points): 40 s on 4 vCPUs (AMD EPYC)."]}}